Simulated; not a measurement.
{"subject": "Diffusion of Mg along the Σ5 (310)[001] symmetric tilt boundary of Cu (fcc)", "series": ["Solutes and the host's own atoms diffusing along the Σ5 (310)[001] symmetric tilt boundary of Cu (fcc), in which the moving element changes", "Diffusion of Mg along grain boundaries of Cu (fcc), in which the boundary changes", "Diffusion of Mg along the Σ5 (310)[001] symmetric tilt boundary of metals, in which the host changes"], "method": "Plane-wave PAW r²SCAN, at a cutoff of 450 eV, with no spin–orbit coupling, zero-point energy, tunnelling or entropy. The periodic cell has 160 sites and one defect, 9.1 Å from its images. Its size is fixed, as are the atoms at its second boundary, 11.6 Å away. The perfect crystal's cell has 108 sites, and meshes that are about as dense. A learned potential proposed the defect's forms and the hops between them, some of several atoms at once, within about 4.5 Å of the boundary. An optimiser of ours then relaxed on r²SCAN's forces the forms that might be lowest, and the forms and saddles of the lowest routes, aiming at 0.03 eV/Å, on 4 k-points and with a Gaussian smearing of 0.25 eV. Those runs had no spin. It passed by those of the host's hops that the potential, corrected by the case's DFT results, put about 0.3 eV or more under their route's top. Hops in which atoms pass from site to site in a ring round the cell were left out. Each relaxed hop was traced from end to end, in steps that move no atom by more than about 1 Å, so a short one may have no points but its ends and its top. No frequencies were calculated. Each energy is a single point on 32 k-points, with a search for lower electronic states, extrapolated from a smearing of 0.15 eV. There the program solves a few k-points and interpolates to the rest, and the search's trials take a coarser mesh. The other methods are such single points on r²SCAN's deciding structures, on 32 k-points, scaled to their own volume of Cu: PBEsol (360 eV, lengths × 0.9964) and RPBE (360 eV, lengths × 1.0269). Lengths, charges and moments are r²SCAN's. A route is a chain of hops that carries Mg on without end, at least partly along the named direction, and its migration barrier is its highest point over that defect's lowest form. A guest and its vacancy or extra atom travel together, within about half the cell's width, so routes on which they part are left out. Each activation energy counts from the lowest state in its own cell, so where the boundary binds the mover it can have a higher one than the crystal and still carry more. An activation energy adds the cost of forming that defect from the lowest state of Mg in the same cell, with the host's atoms taken from or given to the perfect crystal.", "known_errors": "In random cases without a gap, a second search, twice as hard and on another potential, changed the easiest direction's value by 0.03 eV on average (2% of the mean value), and by over 0.1 eV in 4 of 32, and the other direction's by 0.02 eV on average (1% of the mean value), and by over 0.1 eV in 3 of 32. In tests, mostly of metals' grain boundaries, a new search in a cell of about twice the area changed the easiest direction's value by 0.15 eV on average (8% of the mean value), and by over 0.1 eV in 7 of 12, and the other direction's by 0.13 eV on average (6% of the mean value), and by over 0.1 eV in 3 of 11. One ordered boundary or interface at 0 K isn't a real one, which is more disordered and has many routes.", "lab_check": "This sort missed its lab check, of activation energies in metals. Differences between guests in one metal were off by 0.41 eV, or 148% of their measured size. Differences between metals' self-diffusion were off by 0.50 eV, or 54% of their measured size. Most guests' measurements are of the triple product, which includes segregation, and were compared with the route's top over the guest in the perfect crystal. The median of three of our higher-energy boundaries stood for a polycrystal. Each was taken in its easiest direction, though a real polycrystal needs the harder ones too.", "clean_boundary": {"method": "r²SCAN", "crystal": "fcc", "sigma": 5, "disorientation_deg": 36.87, "energy_J_m2": 0.972, "excess_volume_A": 0.33, "work_of_separation_J_m2": 2.82, "roomiest_hole_radius_A": 2.03, "roomiest_hole_radius_in_the_bulk_A": 1.79, "repeat_in_coincidence_cells": 1, "found_by": "A search of 1,189 trials on interatomic potentials, ranked by the learned PET-MAD, varied the grains' slide, the boundary's number of atoms and its repeat, at the crystal's composition. r²SCAN relaxed the lowest candidates, and this is the lowest of those that ended soundly, or the simplest that ties with it."}, "doubts": ["Some of these results are doubtful; see the notes after them."], "in_the_perfect_crystal": [{"defect": "Mg on a site", "searched": {"PET-MAD": {"starts": 5, "forms": 1}, "r²SCAN": {"forms": 1}}, "forms": [{"form": "A", "Mg": {"neighbours_A": {"Cu": [2.58, 2.58, 2.58, 2.58, 2.58, 2.58, 2.58, 2.58, 2.58, 2.58, 2.58, 2.58]}, "next_atom_beyond_those_A": 3.57, "Voronoi_volume_A3": 12.2, "from_the_nearest_Cu_site_A": 0.0, "Bader_charge_e": 1.59}, "over_the_lowest_form_eV": {"r²SCAN": 0.0}}], "lowest_form_over_the_lowest_state_of_Mg_here_eV": {"r²SCAN": 0.0, "PBEsol": 0.0, "RPBE": 0.0}}, {"defect": "Mg in place of Cu, with one Cu vacancy", "searched": {"PET-MAD": {"starts": 20, "forms": 6, "paths": 9}, "r²SCAN": {"forms": 2, "paths": 2, "further_tops_looked_at": 1}}, "forms": [{"form": "A", "Mg": {"neighbours_A": {"Cu": [2.53, 2.53, 2.53, 2.53, 2.57, 2.57, 2.66, 2.66, 2.66, 2.66, 2.74]}, "next_atom_beyond_those_A": 3.36, "Voronoi_volume_A3": 13.7, "from_the_nearest_Cu_site_A": 0.22, "Bader_charge_e": 1.58}, "emptiest_Cu_site_before_it_was_emptied": {"neighbours_A": {"Cu": [2.53, 2.53, 2.53, 2.53, 2.53, 2.53, 2.53, 2.53, 2.53, 2.53, 2.53, 2.53]}, "next_atom_beyond_those_A": 3.58, "Voronoi_volume_A3": 11.4}, "nearest_atom_to_that_site_now_A": 2.31, "Mg_to_that_A": 2.31, "over_the_lowest_form_eV": {"r²SCAN": 0.0}}, {"form": "B", "Mg": {"neighbours_A": {"Cu": [2.57, 2.58, 2.58, 2.58, 2.58, 2.58, 2.58, 2.59, 2.59, 2.59, 2.59, 2.59]}, "next_atom_beyond_those_A": 3.55, "Voronoi_volume_A3": 12.2, "from_the_nearest_Cu_site_A": 0.02, "Bader_charge_e": 1.59}, "emptiest_Cu_site_before_it_was_emptied": {"neighbours_A": {"Cu": [2.53, 2.53, 2.53, 2.53, 2.53, 2.53, 2.53, 2.53, 2.53, 2.53, 2.53, 2.53]}, "next_atom_beyond_those_A": 3.58, "Voronoi_volume_A3": 11.4}, "nearest_atom_to_that_site_now_A": 2.46, "Mg_to_that_A": 4.36, "over_the_lowest_form_eV": {"r²SCAN": 0.14}}], "lowest_form_over_the_lowest_state_of_Mg_here_eV": {"r²SCAN": 1.02, "PBEsol": 1.09, "RPBE": 0.89}, "main_hops": [{"hop": 1, "between_forms": ["A", "A"], "atoms_that_move_A": [["Mg", 2.08]], "Mg_at_the_top": {"neighbours_A": {"Cu": [2.42, 2.42, 2.42, 2.42, 2.77, 2.77, 2.77, 2.77]}, "next_atom_beyond_those_A": 3.29, "Voronoi_volume_A3": 15.1, "Bader_charge_e": 1.58}, "top_over_its_two_ends_eV": {"r²SCAN": [0.35, 0.35]}, "top_over_the_lowest_form_eV": {"r²SCAN": 0.35}}, {"hop": 2, "between_forms": ["A", "B"], "atoms_that_move_A": [["Cu", 2.44]], "Cu_at_the_top": {"neighbours_A": {"Cu": [2.33, 2.34, 2.34, 2.34]}, "next_atom_beyond_those_A": 2.7, "Voronoi_volume_A3": 14.4, "Bader_charge_e": 0.04}, "top_over_its_two_ends_eV": {"r²SCAN": [0.77, 0.63]}, "top_over_the_lowest_form_eV": {"r²SCAN": 0.77}}], "lowest_route_in_any_direction": {"hops_in_a_repeat": 7, "repeat_A": 2.53, "highest_hop": 2, "migration_barrier_eV": {"r²SCAN": 0.77, "PBEsol": 0.79, "RPBE": 0.66}}}, {"defect": "Mg as an interstitial, or on a site beside an interstitial Cu atom", "not_calculated": "The learned potential put this defect's forms, and any routes that it found, over 1 eV above another's."}], "at_the_boundary": [{"defect": "Mg on a site", "searched": {"PET-MAD": {"starts": 25, "forms": 9}, "r²SCAN": {"forms": 1}}, "forms": [{"form": "A", "Mg": {"height_A": 0.0, "neighbours_A": {"Cu": [2.68, 2.68, 2.7, 2.7, 2.7, 2.71, 2.85, 2.85, 2.85, 2.86, 2.88, 2.88, 2.89, 2.89]}, "next_atom_beyond_those_A": 3.53, "Voronoi_volume_A3": 15.0, "from_the_nearest_Cu_site_A": 0.06, "Bader_charge_e": 1.6}, "over_the_lowest_form_eV": {"r²SCAN": 0.0}}], "lowest_form_over_the_lowest_state_of_Mg_here_eV": {"r²SCAN": 0.0, "PBEsol": 0.0, "RPBE": 0.0}}, {"defect": "Mg in place of Cu, with one Cu vacancy", "searched": {"PET-MAD": {"starts": 202, "forms": 172, "paths": 354}, "r²SCAN": {"forms": 19, "paths": 18, "further_tops_looked_at": 11}}, "forms": [{"form": "A", "Mg": {"height_A": 0.01, "neighbours_A": {"Cu": [2.66, 2.66, 2.66, 2.87, 2.87, 2.87, 2.87, 2.98, 2.99, 3.17, 3.17, 3.17, 3.18]}, "next_atom_beyond_those_A": 3.43, "Voronoi_volume_A3": 17.1, "from_the_nearest_Cu_site_A": 1.14, "Bader_charge_e": 1.58}, "emptiest_Cu_site_before_it_was_emptied": {"height_A": 1.15, "neighbours_A": {"Cu": [2.29, 2.42, 2.44, 2.44, 2.44, 2.51, 2.52, 2.52, 2.65, 2.65]}, "next_atom_beyond_those_A": 3.43, "Voronoi_volume_A3": 11.9}, "nearest_atom_to_that_site_now_A": 1.16, "Mg_to_that_A": 1.16, "over_the_lowest_form_eV": {"r²SCAN": 0.0}}, {"form": "B", "Mg": {"height_A": 1.6, "neighbours_A": {"Cu": [2.53, 2.55, 2.55, 2.72, 2.73, 2.73, 2.75, 2.76, 2.84, 2.84, 3.05]}, "next_atom_beyond_those_A": 3.35, "Voronoi_volume_A3": 15.3, "from_the_nearest_Cu_site_A": 0.52, "Bader_charge_e": 1.57}, "emptiest_Cu_site_before_it_was_emptied": {"height_A": 0.0, "neighbours_A": {"Cu": [2.41, 2.41, 2.43, 2.43, 2.43, 2.43, 2.51, 2.51, 2.56, 2.56]}, "next_atom_beyond_those_A": 3.46, "Voronoi_volume_A3": 11.4}, "nearest_atom_to_that_site_now_A": 1.91, "Mg_to_that_A": 1.91, "over_the_lowest_form_eV": {"r²SCAN": 0.8}}, {"form": "C", "Mg": {"height_A": 1.2, "neighbours_A": {"Cu": [2.61, 2.63, 2.67, 2.7, 2.72, 2.75, 2.77, 2.82, 2.82, 2.83, 2.84, 2.97, 2.97, 3.06]}, "next_atom_beyond_those_A": 3.35, "Voronoi_volume_A3": 14.8, "from_the_nearest_Cu_site_A": 0.54, "Bader_charge_e": 1.6}, "emptiest_Cu_site_before_it_was_emptied": {"height_A": 2.1, "neighbours_A": {"Cu": [2.41, 2.42, 2.51, 2.51, 2.53, 2.53, 2.55, 2.55, 2.55, 2.55, 2.83, 2.83]}, "next_atom_beyond_those_A": 3.56, "Voronoi_volume_A3": 11.8}, "nearest_atom_to_that_site_now_A": 1.63, "Mg_to_that_A": 4.05, "host_atoms_well_off_their_sites": 1, "over_the_lowest_form_eV": {"r²SCAN": 0.92}}, {"form": "D", "Mg": {"height_A": 1.46, "neighbours_A": {"Cu": [2.46, 2.54, 2.61, 2.62, 2.64, 2.64, 2.69, 2.75, 2.76, 2.82, 2.97]}, "next_atom_beyond_those_A": 3.34, "Voronoi_volume_A3": 14.6, "from_the_nearest_Cu_site_A": 0.21, "Bader_charge_e": 1.58}, "emptiest_Cu_site_before_it_was_emptied": {"height_A": 2.1, "neighbours_A": {"Cu": [2.41, 2.42, 2.51, 2.51, 2.53, 2.53, 2.55, 2.55, 2.55, 2.55, 2.83, 2.83]}, "next_atom_beyond_those_A": 3.56, "Voronoi_volume_A3": 11.8}, "nearest_atom_to_that_site_now_A": 1.81, "Mg_to_that_A": 2.37, "over_the_lowest_form_eV": {"r²SCAN": 1.05}}, {"form": "E", "Mg": {"height_A": 1.45, "neighbours_A": {"Cu": [2.67, 2.67, 2.68, 2.68, 2.76, 2.76, 2.78, 2.91, 2.91, 3.07, 3.09, 3.3, 3.31]}, "next_atom_beyond_those_A": 3.4, "Voronoi_volume_A3": 16.5, "from_the_nearest_Cu_site_A": 1.26, "Bader_charge_e": 1.58}, "emptiest_Cu_site_before_it_was_emptied": {"height_A": 2.71, "neighbours_A": {"Cu": [2.44, 2.44, 2.5, 2.51, 2.51, 2.52, 2.52, 2.54, 2.56, 2.56, 2.56, 2.89]}, "next_atom_beyond_those_A": 3.55, "Voronoi_volume_A3": 11.6}, "nearest_atom_to_that_site_now_A": 1.63, "Mg_to_that_A": 1.63, "host_atoms_well_off_their_sites": 2, "over_the_lowest_form_eV": {"r²SCAN": 1.05}}, {"form": "F", "Mg": {"height_A": 1.98, "neighbours_A": {"Cu": [2.44, 2.56, 2.56, 2.56, 2.61, 2.64, 2.73, 2.75, 2.78, 2.8, 2.95]}, "next_atom_beyond_those_A": 3.26, "Voronoi_volume_A3": 14.5, "from_the_nearest_Cu_site_A": 0.29, "Bader_charge_e": 1.57}, "emptiest_Cu_site_before_it_was_emptied": {"height_A": 1.56, "neighbours_A": {"Cu": [2.43, 2.43, 2.52, 2.52, 2.53, 2.53, 2.53, 2.55, 2.55, 2.56, 2.82, 3.13]}, "next_atom_beyond_those_A": 3.55, "Voronoi_volume_A3": 12.2}, "nearest_atom_to_that_site_now_A": 2.2, "Mg_to_that_A": 2.27, "over_the_lowest_form_eV": {"r²SCAN": 1.17}}, {"form": "G", "Mg": {"height_A": 1.21, "neighbours_A": {"Cu": [2.61, 2.61, 2.62, 2.62, 2.66, 2.66, 2.75, 2.8, 2.84, 2.84, 2.95, 2.96, 2.96, 3.23, 3.24]}, "next_atom_beyond_those_A": 3.44, "Voronoi_volume_A3": 14.4, "from_the_nearest_Cu_site_A": 0.37, "Bader_charge_e": 1.6}, "emptiest_Cu_site_before_it_was_emptied": {"height_A": 2.71, "neighbours_A": {"Cu": [2.44, 2.44, 2.5, 2.51, 2.51, 2.52, 2.52, 2.54, 2.56, 2.56, 2.56, 2.89]}, "next_atom_beyond_those_A": 3.55, "Voronoi_volume_A3": 11.6}, "nearest_atom_to_that_site_now_A": 1.72, "Mg_to_that_A": 2.84, "host_atoms_well_off_their_sites": 4, "over_the_lowest_form_eV": {"r²SCAN": 1.2}}, {"form": "H", "Mg": {"height_A": 1.88, "neighbours_A": {"Cu": [2.49, 2.55, 2.55, 2.62, 2.62, 2.63, 2.7, 2.7, 2.71, 2.73, 2.79, 2.8]}, "next_atom_beyond_those_A": 3.39, "Voronoi_volume_A3": 13.2, "from_the_nearest_Cu_site_A": 0.27, "Bader_charge_e": 1.59}, "emptiest_Cu_site_before_it_was_emptied": {"height_A": 2.1, "neighbours_A": {"Cu": [2.41, 2.42, 2.51, 2.51, 2.53, 2.53, 2.55, 2.55, 2.55, 2.55, 2.83, 2.83]}, "next_atom_beyond_those_A": 3.56, "Voronoi_volume_A3": 11.8}, "nearest_atom_to_that_site_now_A": 1.45, "Mg_to_that_A": 3.98, "host_atoms_well_off_their_sites": 1, "over_the_lowest_form_eV": {"r²SCAN": 1.3}}], "lowest_form_over_the_lowest_state_of_Mg_here_eV": {"r²SCAN": 0.48, "PBEsol": 0.46, "RPBE": 0.42}, "main_hops": [{"hop": 1, "between_forms": ["one that isn't listed", "F"], "atoms_that_move_A": [["Cu", 2.28]], "Cu_at_the_top": {"height_A": 1.12, "neighbours_A": {"Cu": [2.34, 2.35, 2.4, 2.41, 2.59, 2.66, 2.69, 2.88]}, "next_atom_beyond_those_A": 2.95, "Voronoi_volume_A3": 14.2, "Bader_charge_e": -0.02}, "top_over_the_lowest_form_eV": {"r²SCAN": 1.25}}, {"hop": 2, "between_forms": ["D", "one that isn't listed"], "atoms_that_move_A": [["Cu", 2.44], ["Cu", 2.27]], "Cu_at_the_top": {"height_A": 1.7, "neighbours_A": {"Cu": [2.34, 2.35, 2.43, 2.46, 2.53, 2.56, 2.57, 2.62, 2.7]}, "next_atom_beyond_those_A": 2.94, "Voronoi_volume_A3": 12.8, "Bader_charge_e": -0.01}, "top_over_the_lowest_form_eV": {"r²SCAN": 1.27}}, {"hop": 3, "between_forms": ["C", "C"], "atoms_that_move_A": [["Cu", 2.36], ["Cu", 2.36]], "Cu_at_the_top": {"height_A": 2.45, "neighbours_A": {"Cu": [2.33, 2.36, 2.37, 2.42, 2.44, 2.47, 2.48, 2.56, 2.76]}, "next_atom_beyond_those_A": 3.12, "Voronoi_volume_A3": 12.3, "Bader_charge_e": -0.04}, "top_over_its_two_ends_eV": {"r²SCAN": [0.38, 0.38]}, "top_over_the_lowest_form_eV": {"r²SCAN": 1.3}}, {"hop": 4, "between_forms": ["D", "F"], "atoms_that_move_A": [["Mg", 2.11]], "Mg_at_the_top": {"height_A": 1.75, "neighbours_A": {"Cu": [2.39, 2.44, 2.56, 2.62, 2.64, 2.72, 2.86, 2.89, 2.94, 2.95]}, "next_atom_beyond_those_A": 3.25, "Voronoi_volume_A3": 15.5, "Bader_charge_e": 1.57}, "top_over_its_two_ends_eV": {"r²SCAN": [0.27, 0.15]}, "top_over_the_lowest_form_eV": {"r²SCAN": 1.32}}, {"hop": 5, "between_forms": ["E", "G"], "atoms_that_move_A": [["Cu", 1.6], ["Cu", 1.57], ["Mg", 1.39], ["Cu", 1.06], ["Cu", 1.03], ["Cu", 0.86], ["Cu", 0.85]], "Mg_at_the_top": {"height_A": 1.35, "neighbours_A": {"Cu": [2.51, 2.52, 2.54, 2.54, 2.62, 2.62, 2.72, 2.73, 2.73, 2.88, 2.88]}, "next_atom_beyond_those_A": 3.3, "Voronoi_volume_A3": 13.9, "Bader_charge_e": 1.58}, "top_over_its_two_ends_eV": {"r²SCAN": [0.29, 0.13]}, "top_over_the_lowest_form_eV": {"r²SCAN": 1.33}}, {"hop": 6, "between_forms": ["G", "one that isn't listed"], "atoms_that_move_A": [["Cu", 1.76], ["Cu", 0.81]], "Cu_at_the_top": {"height_A": 2.02, "neighbours_A": {"Cu": [2.32, 2.41, 2.41, 2.54, 2.59, 2.75, 2.91], "Mg": [2.65]}, "next_atom_beyond_those_A": 2.99, "Voronoi_volume_A3": 14.0, "Bader_charge_e": -0.09}, "top_over_the_lowest_form_eV": {"r²SCAN": 1.34}}, {"hop": 7, "between_forms": ["one that isn't listed", "one that isn't listed"], "atoms_that_move_A": [["Cu", 2.47]], "Cu_at_the_top": {"height_A": 1.18, "neighbours_A": {"Cu": [2.33, 2.38, 2.39, 2.5, 2.6], "Mg": [2.46]}, "next_atom_beyond_those_A": 2.91, "Voronoi_volume_A3": 14.4, "Bader_charge_e": -0.2}, "top_over_the_lowest_form_eV": {"r²SCAN": 1.36}}, {"hop": 8, "between_forms": ["B", "H"], "atoms_that_move_A": [["Cu", 2.05], ["Cu", 1.09]], "Cu_at_the_top": {"height_A": 0.78, "neighbours_A": {"Cu": [2.34, 2.34, 2.44, 2.44, 2.52, 2.73, 2.96, 3.01, 3.01], "Mg": [2.65]}, "next_atom_beyond_those_A": 3.38, "Voronoi_volume_A3": 14.0, "Bader_charge_e": -0.13}, "top_over_its_two_ends_eV": {"r²SCAN": [0.58, 0.08]}, "top_over_the_lowest_form_eV": {"r²SCAN": 1.38}}], "lowest_route_along_[001]": {"hops_in_a_repeat": 9, "repeat_A": {"[001]": 3.58, "[1-30]": 0.0}, "highest_hop": 4, "migration_barrier_eV": {"r²SCAN": 1.32, "PBEsol": 1.42, "RPBE": 1.14}}, "lowest_route_along_[1-30]": {"hops_in_a_repeat": 18, "repeat_A": {"[001]": 0.0, "[1-30]": 5.65}, "highest_hop": 8, "migration_barrier_eV": {"r²SCAN": 1.38, "PBEsol": 1.48, "RPBE": 1.18}}}, {"defect": "Mg as an interstitial, or on a site beside an interstitial Cu atom", "searched": {"PET-MAD": {"starts": 133, "forms": 49, "paths": 468}, "r²SCAN": {"forms": 12, "paths": 8, "further_tops_looked_at": 16}}, "forms": [{"form": "A", "Mg": {"height_A": 0.0, "neighbours_A": {"Cu": [2.7, 2.7, 2.7, 2.71, 2.71, 2.71, 2.87, 2.87, 2.89, 2.91, 2.91, 2.91, 2.91, 2.91]}, "next_atom_beyond_those_A": 3.47, "Voronoi_volume_A3": 15.2, "from_the_nearest_Cu_site_A": 0.08, "Bader_charge_e": 1.61}, "Cu_atom_farthest_off_a_site": {"height_A": 0.02, "neighbours_A": {"Cu": [2.3, 2.3, 2.31, 2.36, 2.36, 2.36, 2.36, 2.51, 2.52, 2.75, 2.8]}, "next_atom_beyond_those_A": 3.8, "Voronoi_volume_A3": 10.3, "from_the_nearest_Cu_site_A": 1.93}, "Mg_to_that_A": 3.8, "host_atoms_well_off_their_sites": 1, "over_the_lowest_form_eV": {"r²SCAN": 0.0}}, {"form": "B", "Mg": {"height_A": 1.34, "neighbours_A": {"Cu": [2.49, 2.49, 2.59, 2.6, 2.61, 2.69, 2.69, 2.7, 2.71, 2.77, 2.79, 2.94]}, "next_atom_beyond_those_A": 3.31, "Voronoi_volume_A3": 13.6, "from_the_nearest_Cu_site_A": 0.28, "Bader_charge_e": 1.59}, "Cu_atom_farthest_off_a_site": {"height_A": 0.17, "neighbours_A": {"Cu": [2.28, 2.31, 2.35, 2.36, 2.36, 2.37, 2.37, 2.53, 2.53, 2.58]}, "next_atom_beyond_those_A": 3.04, "Voronoi_volume_A3": 10.4, "from_the_nearest_Cu_site_A": 1.94}, "Mg_to_that_A": 4.64, "host_atoms_well_off_their_sites": 1, "over_the_lowest_form_eV": {"r²SCAN": 0.68}}, {"form": "C", "Mg": {"height_A": 1.67, "neighbours_A": {"Cu": [2.42, 2.49, 2.51, 2.51, 2.53, 2.53, 2.6, 2.6, 2.7, 2.79, 2.79, 2.88]}, "next_atom_beyond_those_A": 3.24, "Voronoi_volume_A3": 12.4, "from_the_nearest_Cu_site_A": 0.19, "Bader_charge_e": 1.58}, "Cu_atom_farthest_off_a_site": {"height_A": 0.17, "neighbours_A": {"Cu": [2.29, 2.3, 2.33, 2.33, 2.37, 2.37, 2.58, 2.64, 2.65], "Mg": [2.42]}, "next_atom_beyond_those_A": 2.99, "Voronoi_volume_A3": 10.6, "from_the_nearest_Cu_site_A": 1.88}, "Mg_to_that_A": 2.42, "host_atoms_well_off_their_sites": 1, "over_the_lowest_form_eV": {"r²SCAN": 1.03}}, {"form": "D", "Mg": {"height_A": 0.73, "neighbours_A": {"Cu": [2.43, 2.52, 2.58, 2.58, 2.59, 2.64, 2.69, 2.69, 2.7, 2.71, 2.96]}, "next_atom_beyond_those_A": 3.11, "Voronoi_volume_A3": 13.4, "from_the_nearest_Cu_site_A": 1.57, "Bader_charge_e": 1.58}, "Cu_atom_farthest_off_a_site": {"height_A": 0.46, "neighbours_A": {"Cu": [2.38, 2.39, 2.4, 2.41, 2.41, 2.44, 2.47, 2.54, 2.54, 2.64]}, "next_atom_beyond_those_A": 3.23, "Voronoi_volume_A3": 11.5, "from_the_nearest_Cu_site_A": 1.8}, "Mg_to_that_A": 5.58, "host_atoms_well_off_their_sites": 6, "over_the_lowest_form_eV": {"r²SCAN": 1.32}}, {"form": "E", "Mg": {"height_A": 1.78, "neighbours_A": {"Cu": [2.41, 2.43, 2.47, 2.58, 2.58, 2.62, 2.65, 2.66, 2.66]}, "next_atom_beyond_those_A": 2.94, "Voronoi_volume_A3": 13.4, "from_the_nearest_Cu_site_A": 1.25, "Bader_charge_e": 1.56}, "Cu_atom_farthest_off_a_site": {"height_A": 1.54, "neighbours_A": {"Cu": [2.38, 2.39, 2.39, 2.41, 2.41, 2.41, 2.58, 2.68, 2.87, 2.95], "Mg": [2.62]}, "next_atom_beyond_those_A": 3.31, "Voronoi_volume_A3": 12.0, "from_the_nearest_Cu_site_A": 1.37}, "Mg_to_that_A": 2.62, "host_atoms_well_off_their_sites": 3, "over_the_lowest_form_eV": {"r²SCAN": 1.38}}], "lowest_form_over_the_lowest_state_of_Mg_here_eV": {"r²SCAN": 0.24, "PBEsol": 0.23, "RPBE": 0.22}, "main_hops": [{"hop": 1, "between_forms": ["D", "one that isn't listed"], "atoms_that_move_A": [["Cu", 1.66], ["Mg", 1.47], ["Cu", 1.29], ["Cu", 1.15], ["Cu", 0.99], ["Cu", 0.89]], "Mg_at_the_top": {"height_A": 0.78, "neighbours_A": {"Cu": [2.42, 2.42, 2.5, 2.52, 2.59, 2.65, 2.73, 2.75, 2.81, 2.81]}, "next_atom_beyond_those_A": 3.14, "Voronoi_volume_A3": 13.5, "Bader_charge_e": 1.57}, "top_over_the_lowest_form_eV": {"r²SCAN": 1.36}}, {"hop": 2, "between_forms": ["D", "B"], "atoms_that_move_A": [["Cu", 1.76], ["Cu", 1.59], ["Mg", 1.3], ["Cu", 1.22], ["Cu", 1.04]], "Mg_at_the_top": {"height_A": 0.83, "neighbours_A": {"Cu": [2.47, 2.51, 2.59, 2.61, 2.65, 2.7, 2.72, 2.74, 2.79, 2.84, 2.89]}, "next_atom_beyond_those_A": 3.16, "Voronoi_volume_A3": 14.0, "Bader_charge_e": 1.59}, "top_over_its_two_ends_eV": {"r²SCAN": [0.11, 0.75]}, "top_over_the_lowest_form_eV": {"r²SCAN": 1.43}}, {"hop": 3, "between_forms": ["one that isn't listed", "E"], "atoms_that_move_A": [["Cu", 1.41], ["Cu", 1.27], ["Mg", 1.2], ["Cu", 0.96]], "Mg_at_the_top": {"height_A": 1.9, "neighbours_A": {"Cu": [2.43, 2.46, 2.47, 2.5, 2.56, 2.68, 2.69, 2.69, 2.77, 2.9, 3.03]}, "next_atom_beyond_those_A": 3.27, "Voronoi_volume_A3": 13.4, "Bader_charge_e": 1.57}, "top_over_the_lowest_form_eV": {"r²SCAN": 1.47}}, {"hop": 4, "between_forms": ["one that isn't listed", "one that isn't listed"], "atoms_that_move_A": [["Cu", 1.87], ["Cu", 1.77], ["Cu", 1.57], ["Cu", 1.34], ["Cu", 1.32], ["Cu", 1.27], ["Cu", 1.02], ["Cu", 0.89], ["Cu", 0.82]], "Cu_at_the_top": {"height_A": 1.95, "neighbours_A": {"Cu": [2.29, 2.34, 2.37, 2.39, 2.4, 2.52, 2.53, 2.58]}, "next_atom_beyond_those_A": 2.93, "Voronoi_volume_A3": 12.3, "Bader_charge_e": -0.02}, "top_over_the_lowest_form_eV": {"r²SCAN": 1.48}}, {"hop": 5, "between_forms": ["C", "E"], "atoms_that_move_A": [["Cu", 1.52], ["Mg", 1.3], ["Cu", 1.23], ["Cu", 0.92]], "Mg_at_the_top": {"height_A": 1.76, "neighbours_A": {"Cu": [2.42, 2.43, 2.5, 2.57, 2.57, 2.59, 2.63, 2.67, 2.81, 2.95]}, "next_atom_beyond_those_A": 3.27, "Voronoi_volume_A3": 13.7, "Bader_charge_e": 1.57}, "top_over_its_two_ends_eV": {"r²SCAN": [0.5, 0.14]}, "top_over_the_lowest_form_eV": {"r²SCAN": 1.52}}], "lowest_route_along_[001]": {"highest_hop": 2, "migration_barrier_eV": {"r²SCAN": 1.43, "PBEsol": 1.44, "RPBE": 1.22}}, "lowest_route_along_[1-30]": {"highest_hop": 5, "migration_barrier_eV": {"r²SCAN": 1.52, "PBEsol": 1.53, "RPBE": 1.31}}}], "result": {"in the perfect crystal": {"carried_in_r²SCAN_by": "Mg in place of Cu, with one Cu vacancy", "activation_energy_eV": {"r²SCAN": 1.79, "PBEsol": 1.88, "RPBE": 1.54}}, "along [001]": {"carried_in_r²SCAN_by": "Mg as an interstitial, or on a site beside an interstitial Cu atom", "activation_energy_eV": {"r²SCAN": 1.66, "PBEsol": 1.67, "RPBE": 1.44}}, "along [1-30]": {"carried_in_r²SCAN_by": "Mg as an interstitial, or on a site beside an interstitial Cu atom", "activation_energy_eV": {"r²SCAN": 1.76, "PBEsol": 1.77, "RPBE": 1.52}}, "segregation_energy_eV_negative_if_bound": {"r²SCAN": -0.93, "PBEsol": -0.96, "RPBE": -0.79}, "easiest_top_over_the_lowest_state_in_the_perfect_crystal_eV": {"r²SCAN": 0.74, "PBEsol": 0.72, "RPBE": 0.65}, "easiest_direction_less_the_perfect_crystal_eV": {"r²SCAN": -0.12, "PBEsol": -0.2, "RPBE": -0.11}, "agreement": "The methods agree on the sign. In r²SCAN, PBEsol and RPBE the activation energy is lower along the boundary. They span 0.09 eV, or 45% of the largest.", "with_the_segregation_energy_counted": {"about": "That difference plus the segregation energy is the change in the activation energy of the flux of Mg, while it's dilute and in equilibrium with the perfect crystal. A strongly bound one soon fills its sites, and then gains less.", "easiest_direction_less_the_perfect_crystal_eV": {"r²SCAN": -1.05, "PBEsol": -1.16, "RPBE": -0.9}, "agreement": "The methods agree on the sign. In r²SCAN, PBEsol and RPBE that flux has a lower activation energy along the boundary. They span 0.26 eV, or 22% of the largest."}, "log10_rates": {"about": "The common logarithm of (kT/h) exp(−E/kT), per second, with that activation energy as E. The prefactor is assumed, and entropies and correlation are left out, so it may be off by a few powers of ten.", "at_100_C": {"easiest direction": {"r²SCAN": -9.5, "PBEsol": -9.7, "RPBE": -6.6, "spread": 3.1}, "perfect crystal": {"r²SCAN": -11.3, "PBEsol": -12.5, "RPBE": -7.9, "spread": 4.6}}, "at_400_C": {"easiest direction": {"r²SCAN": 0.7, "PBEsol": 0.6, "RPBE": 2.4, "spread": 1.8}, "perfect crystal": {"r²SCAN": -0.3, "PBEsol": -0.9, "RPBE": 1.6, "spread": 2.5}}}}, "structures": {"of": "Mg as an interstitial, or on a site beside an interstitial Cu atom, at the boundary, relaxed in r²SCAN", "cell_A": [[7.1513, 5.6536, 0.0], [-7.1513, 5.6536, 0.0], [0.0, 0.0, 23.2678]], "boundary_at_z_A": 11.63, "symbols": "Cu Cu Cu Cu Cu Cu Cu Cu Cu Cu Cu Cu Cu Cu Cu Cu Cu Cu Cu Cu Cu Cu Cu Cu Cu Cu Cu Cu Cu Cu Cu Cu Cu Cu Cu Cu Cu Cu Cu Cu Cu Cu Cu Cu Cu Cu Cu Cu Cu Cu Cu Cu Cu Cu Cu Cu Cu Cu Cu Cu Cu Cu Cu Cu Cu Cu Cu Cu Cu Cu Cu Cu Cu Cu Cu Cu Cu Cu Cu Cu Cu Cu Cu Cu Cu Cu Cu Cu Cu Cu Cu Cu Cu Cu Cu Cu Cu Cu Cu Cu Cu Cu Cu Cu Cu Cu Cu Cu Cu Cu Cu Cu Cu Cu Cu Cu Cu Cu Cu Cu Cu Cu Cu Cu Cu Cu Cu Cu Cu Cu Cu Cu Cu Cu Cu Cu Cu Cu Cu Cu Cu Cu Cu Cu Cu Cu Cu Cu Cu Cu Cu Cu Cu Cu Cu Cu Cu Cu Cu Cu Mg", "lowest_form_A": [[-0.89, 10.37, 0.0], [-2.68, 6.55, 0.0], [-2.68, 8.78, 1.15], [-0.89, 7.06, 1.56], [-0.89, 7.06, 21.7], [-2.68, 8.78, 22.12], [2.68, 4.71, 0.0], [0.89, 0.9, 0.0], [0.89, 3.13, 1.15], [2.68, 1.4, 1.56], [2.68, 1.4, 21.7], [0.89, 3.13, 22.12], [2.68, 10.37, 0.0], [0.89, 6.55, 0.0], [0.89, 8.78, 1.15], [2.68, 7.06, 1.56], [2.68, 7.06, 21.7], [0.89, 8.78, 22.12], [6.26, 10.37, 0.0], [4.47, 6.55, 0.0], [4.47, 8.78, 1.15], [6.26, 7.06, 1.56], [6.26, 7.06, 21.7], [4.47, 8.78, 22.12], [-2.68, 11.01, 2.09], [-0.89, 9.35, 2.7], [-2.68, 7.6, 3.28], [-0.89, 5.92, 3.81], [-2.68, 9.89, 4.37], [-0.88, 8.18, 4.96], [-2.67, 6.48, 5.52], [-0.89, 10.45, 6.06], [-2.68, 8.75, 6.61], [-0.85, 7.04, 7.22], [-2.69, 11.0, 7.74], [-0.9, 9.33, 8.3], [-2.69, 7.58, 8.79], [-0.88, 5.89, 9.5], [-2.66, 9.92, 9.98], [-1.09, 8.09, 10.45], [-2.78, 6.49, 11.63], [-0.88, 10.3, 11.63], [-1.11, 8.1, 12.82], [-2.66, 9.94, 13.28], [-0.88, 5.9, 13.75], [-2.69, 7.59, 14.48], [-0.9, 9.34, 14.96], [-2.69, 11.01, 15.52], [-0.85, 7.05, 16.04], [-2.68, 8.76, 16.66], [-0.89, 10.45, 17.21], [-2.67, 6.49, 17.75], [-0.88, 8.19, 18.31], [-2.68, 9.89, 18.9], [-0.89, 5.93, 19.45], [-2.68, 7.61, 19.99], [-0.89, 9.35, 20.57], [-2.68, 11.01, 21.18], [0.89, 5.36, 2.09], [2.68, 3.7, 2.69], [0.89, 1.95, 3.27], [2.69, 0.27, 3.81], [0.89, 4.23, 4.36], [2.68, 2.54, 4.94], [0.9, 0.84, 5.48], [2.67, 4.79, 6.06], [0.9, 3.09, 6.63], [2.67, 1.39, 7.18], [0.9, 5.35, 7.81], [2.67, 3.66, 8.3], [0.9, 1.94, 8.92], [2.72, 0.3, 9.49], [0.9, 4.14, 10.1], [2.82, 2.52, 10.46], [0.9, -1.28, 13.39], [2.78, 4.69, 11.63], [2.82, 2.53, 12.81], [0.9, 4.16, 13.15], [2.72, 0.31, 13.78], [0.9, 1.95, 14.34], [2.67, 3.68, 14.96], [0.9, 5.36, 15.45], [2.67, 1.4, 16.09], [0.9, 3.1, 16.64], [2.67, 4.8, 17.2], [0.9, 0.84, 17.79], [2.68, 2.54, 18.33], [0.9, 4.24, 18.9], [2.69, 0.28, 19.46], [0.9, 1.96, 20.0], [2.68, 3.7, 20.58], [0.9, 5.36, 21.18], [0.89, 11.01, 2.09], [2.68, 9.35, 2.7], [0.89, 7.6, 3.28], [2.68, 5.92, 3.81], [0.89, 9.88, 4.38], [2.68, 8.18, 4.95], [0.9, 6.48, 5.52], [2.69, 10.45, 6.06], [0.9, 8.74, 6.66], [2.65, 7.04, 7.22], [0.9, 11.04, 7.71], [2.69, 9.33, 8.3], [0.9, 7.6, 9.01], [2.68, 5.89, 9.51], [0.9, 10.0, 9.88], [2.88, 8.09, 10.45], [0.9, 6.22, 11.58], [2.68, 10.3, 11.63], [2.9, 8.1, 12.82], [0.9, 8.52, 11.65], [2.67, 5.9, 13.75], [0.9, 7.62, 14.25], [2.69, 9.34, 14.96], [0.9, 11.05, 15.56], [2.65, 7.05, 16.04], [0.9, 8.75, 16.61], [2.69, 10.45, 17.21], [0.9, 6.48, 17.75], [2.68, 8.19, 18.31], [0.9, 9.89, 18.89], [2.68, 5.93, 19.45], [0.9, 7.6, 19.99], [2.68, 9.35, 20.57], [0.9, 11.01, 21.17], [4.47, 11.01, 2.09], [6.26, 9.35, 2.69], [4.46, 7.6, 3.28], [6.25, 5.93, 3.81], [4.47, 9.89, 4.37], [6.26, 8.19, 4.94], [4.46, 6.48, 5.52], [6.28, 10.45, 6.06], [4.47, 8.75, 6.6], [6.28, 7.05, 7.18], [4.49, 11.0, 7.74], [6.27, 9.32, 8.3], [4.48, 7.58, 8.79], [6.23, 5.95, 9.49], [4.45, 9.92, 9.98], [6.13, 8.17, 10.46], [4.57, 6.49, 11.63], [6.16, 10.34, 11.63], [6.13, 8.18, 12.81], [4.46, 9.94, 13.28], [6.22, 5.96, 13.78], [4.49, 7.59, 14.48], [6.28, 9.33, 14.96], [4.49, 11.01, 15.52], [6.28, 7.06, 16.09], [4.47, 8.76, 16.66], [6.28, 10.45, 17.2], [4.46, 6.49, 17.75], [6.26, 8.19, 18.33], [4.47, 9.89, 18.9], [6.25, 5.93, 19.46], [4.47, 7.61, 19.99], [6.26, 9.35, 20.58], [4.47, 11.01, 21.18], [0.9, 1.02, 11.63]], "top_of_the_easiest_route_A": [[-0.89, 10.37, 0.0], [-2.68, 6.55, 0.0], [-2.68, 8.78, 1.15], [-0.89, 7.06, 1.56], [-0.89, 7.06, 21.7], [-2.68, 8.78, 22.12], [2.68, 4.71, 0.0], [0.89, 0.9, 0.0], [0.89, 3.13, 1.15], [2.68, 1.4, 1.56], [2.68, 1.4, 21.7], [0.89, 3.13, 22.12], [2.68, 10.37, 0.0], [0.89, 6.55, 0.0], [0.89, 8.78, 1.15], [2.68, 7.06, 1.56], [2.68, 7.06, 21.7], [0.89, 8.78, 22.12], [6.26, 10.37, 0.0], [4.47, 6.55, 0.0], [4.47, 8.78, 1.15], [6.26, 7.06, 1.56], [6.26, 7.06, 21.7], [4.47, 8.78, 22.12], [-2.68, 11.0, 2.08], [-0.9, 9.34, 2.68], [-2.69, 7.58, 3.26], [-0.9, 5.9, 3.8], [-2.69, 9.86, 4.35], [-0.9, 8.15, 4.92], [-2.69, 6.44, 5.49], [-0.9, 10.39, 6.03], [-2.69, 8.7, 6.59], [-0.9, 7.0, 7.15], [-2.67, 10.94, 7.72], [-0.91, 9.25, 8.28], [-2.72, 7.54, 8.84], [-0.9, 5.86, 9.36], [-2.67, 9.82, 9.96], [-0.95, 8.06, 10.48], [-2.74, 6.36, 11.09], [-0.92, 10.22, 11.76], [0.88, 8.57, 12.03], [-2.73, 10.43, 13.37], [-1.03, 7.26, 12.8], [-2.73, 7.72, 14.4], [-0.87, 9.44, 14.72], [-2.7, 11.02, 15.62], [-0.84, 7.12, 15.94], [-2.66, 8.76, 16.6], [-0.9, 10.45, 17.21], [-2.64, 6.52, 17.75], [-0.88, 8.2, 18.3], [-2.67, 9.9, 18.9], [-0.89, 5.94, 19.47], [-2.67, 7.61, 19.99], [-0.89, 9.36, 20.57], [-2.68, 11.01, 21.18], [0.89, 5.35, 2.08], [2.68, 3.68, 2.68], [0.89, 1.93, 3.26], [2.68, 0.25, 3.8], [0.89, 4.2, 4.36], [2.68, 2.5, 4.92], [0.88, 0.79, 5.48], [2.68, 4.75, 6.04], [0.89, 3.04, 6.6], [2.66, 1.34, 7.16], [0.9, 5.31, 7.7], [2.68, 3.59, 8.27], [0.88, 1.86, 8.85], [2.59, 2.39, 10.49], [0.94, 4.18, 9.94], [4.24, 2.9, 12.09], [0.79, 0.74, 11.33], [2.82, 4.88, 11.55], [2.64, 0.18, 9.39], [0.06, 5.38, 13.53], [2.71, 1.09, 12.97], [0.92, 1.9, 14.51], [2.63, 3.72, 14.84], [0.96, 5.4, 15.64], [2.72, 1.42, 16.05], [0.92, 3.12, 16.65], [2.7, 4.8, 17.24], [0.91, 0.86, 17.79], [2.7, 2.54, 18.32], [0.9, 4.25, 18.9], [2.7, 0.29, 19.46], [0.9, 1.97, 20.0], [2.69, 3.7, 20.58], [0.9, 5.36, 21.18], [0.89, 11.0, 2.08], [2.68, 9.34, 2.68], [0.89, 7.58, 3.26], [2.68, 5.9, 3.8], [0.89, 9.85, 4.35], [2.68, 8.15, 4.93], [0.89, 6.45, 5.48], [2.67, 10.4, 6.05], [0.89, 8.69, 6.61], [2.69, 7.0, 7.16], [0.87, 10.94, 7.72], [2.67, 9.24, 8.28], [0.88, 7.53, 8.87], [2.71, 5.87, 9.38], [0.85, 9.82, 9.95], [2.71, 8.03, 10.47], [0.9, 6.34, 11.22], [2.68, 10.33, 11.53], [3.16, 8.32, 12.8], [1.14, 10.49, 13.36], [2.47, 6.06, 13.71], [0.95, 7.8, 14.33], [2.78, 9.46, 14.94], [0.88, 11.04, 15.62], [2.65, 7.11, 16.1], [0.9, 8.8, 16.61], [2.71, 10.49, 17.21], [0.89, 6.53, 17.79], [2.68, 8.23, 18.34], [0.9, 9.9, 18.89], [2.69, 5.94, 19.47], [0.9, 7.62, 20.0], [2.68, 9.36, 20.59], [0.89, 11.02, 21.18], [4.47, 11.0, 2.08], [6.26, 9.34, 2.69], [4.47, 7.58, 3.26], [6.25, 5.9, 3.8], [4.46, 9.86, 4.36], [6.25, 8.15, 4.93], [4.47, 6.45, 5.49], [6.25, 10.4, 6.04], [4.47, 8.69, 6.61], [6.25, 6.99, 7.18], [4.45, 10.95, 7.73], [6.27, 9.25, 8.27], [4.5, 7.52, 8.88], [6.24, 5.85, 9.5], [4.46, 9.76, 9.95], [6.33, 8.13, 10.48], [4.62, 6.55, 11.42], [6.22, 10.4, 11.48], [5.7, 8.41, 12.76], [4.51, 10.56, 13.23], [6.31, 6.2, 13.66], [4.45, 7.53, 14.57], [6.26, 9.33, 14.96], [4.53, 11.11, 15.54], [6.27, 7.06, 16.13], [4.48, 8.81, 16.67], [6.28, 10.49, 17.21], [4.46, 6.53, 17.79], [6.27, 8.22, 18.34], [4.48, 9.92, 18.92], [6.26, 5.94, 19.45], [4.47, 7.62, 20.0], [6.26, 9.36, 20.59], [4.47, 11.02, 21.19], [1.13, 3.27, 12.46]]}, "notes_on_the_results": {"doubts": ["For Mg as an interstitial, or on a site beside an interstitial Cu atom, at the boundary: its highest hop along [001] moves 5 atoms at once, by 6.9 Å in all, in a cell only 9.1 Å wide, so its barrier may depend on that width."]}, "run_times": ["search for forms and paths on the learned potential PET-MAD, 23 runs (107 to 161 atoms): 3 to 4,138 s each on 8 vCPUs (AMD EPYC, Intel Xeon).", "search for forms and paths on the learned potential PET-MAD, 2 runs (159 to 161 atoms): 1,958 to 2,976 s each on 16 vCPUs (Intel Xeon).", "force constants on the learned potential PET-MAD, from which DFT's optimiser starts, 23 runs (159 to 161 atoms): 63 to 238 s each on 8 vCPUs (AMD EPYC, Intel Xeon).", "r²SCAN relaxations of forms, paths and saddles in the DFT code, 31 runs (159 to 161 atoms): 10 to 126 s each on one H100.", "r²SCAN single point, with a search for lower electronic states, in the DFT code, 32 runs (107 to 161 atoms): 37 to 80 s each on one H100.", "PBEsol stresses of the perfect crystal, for its lattice, in the DFT code (1 atoms): 4 s on 16 vCPUs (AMD EPYC).", "PBEsol single point, with a search for lower electronic states, in the DFT code, 10 runs (159 to 161 atoms): 28 to 37 s each on one H100.", "RPBE stresses of the perfect crystal, for its lattice, in the DFT code (1 atoms): 5 s on 16 vCPUs (AMD EPYC).", "RPBE single point, with a search for lower electronic states, in the DFT code, 10 runs (159 to 161 atoms): 27 to 36 s each on one H100.", "r²SCAN single point, with a search for lower electronic states, in the DFT code, 2 runs (108 to 160 atoms): 371 to 796 s each on 16 vCPUs (AMD EPYC).", "PBEsol single point, with a search for lower electronic states, in the DFT code (160 atoms): 453 s on 16 vCPUs (AMD EPYC).", "RPBE single point, with a search for lower electronic states, in the DFT code (160 atoms): 482 s on 16 vCPUs (AMD EPYC).", "r²SCAN relaxations of forms, paths and saddles in the DFT code, 5 runs (107 to 108 atoms): 139 to 314 s each on 8 vCPUs (AMD EPYC, AMD EPYC 9755, Intel Xeon).", "PBEsol single point, with a search for lower electronic states, in the DFT code, 4 runs (107 to 108 atoms): 311 to 747 s each on 8 vCPUs (AMD EPYC, AMD EPYC 9755).", "RPBE single point, with a search for lower electronic states, in the DFT code, 4 runs (107 to 108 atoms): 339 to 674 s each on 8 vCPUs (AMD EPYC, AMD EPYC 9755)."]}